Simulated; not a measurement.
{"formula": "RaVSeS2", "space_group": "Amm2", "property": "band gap", "method": {"name": "HSE06, without phonons or spin–orbit coupling", "program": "dft"}, "notes": ["HSE06 exaggerates a metal's splitting of the spins, and can make a half-metal of one that really has no such gap, or no moments.", "The calculation keeps the crystal's symmetry, so it could miss a gap that needs orbitals or charges to order, or atoms to pair.", "The remaining notes are on the crystal's structure and ground state.", "Nearly all the compounds of Ra from which the hull is built are copies of like elements' compounds, so a missing competing phase is likelier than usual.", "Without a U, r²SCAN+rVV10 can turn an insulating sulfide or selenide with moments into a metal, as r²SCAN did GaV₄S₈ in our tests, though most such metals had no gap in HSE06 either.", "r²SCAN+rVV10 can give a metal moments that are too large, or that the real one lacks, and can choose the wrong order."], "caution": "Some of these results are doubtful; see the notes after them.", "values": {"band_gap_eV": 0.0}, "structure": {"cell": {"a": 5.857, "b": 6.848, "c": 11.93}, "sites": [["Ra", "2a", 0, 0, 0], ["Ra", "2b", 0.5, 0, 0.3323], ["V", "4c", 0.2554, 0, 0.6591], ["Se", "4d", 0, 0.2477, 0.2517], ["S", "2a", 0, 0, 0.5086], ["S", "2b", 0.5, 0, 0.8196], ["S", "4e", 0.5, 0.2403, 0.5817]], "relaxed_in": "r²SCAN+rVV10", "starting_structure": "a guess, made by putting other elements into another crystal's structure, with its cell estimated from like compounds, by learned potentials and a fit to DFT's volumes"}, "ground_state": {"method": "r²SCAN+rVV10", "program": "dft", "energy_above_hull_meV_per_atom": 25, "band_gap_eV": 0.0, "band_gap_with_spin_orbit_eV": 0.0, "magnetic_order": "ferromagnetic"}, "notes_on_the_results": {"notes": ["It is a half-metal in HSE06: the minority spin has a gap of 0.96 eV, with the Fermi level about 0.1 eV above the gap's lower edge.", "In r²SCAN+rVV10 it isn't a half-metal."], "on_the_method": {"known_error": "In our tests HSE06 and r²SCAN disagreed on which magnets are half-metals, as on Co₂MnSi and Co₂FeSi, and we have no test of one spin's gap against measurement."}}, "run_times": {"this_property": ["HSE06 single point with band energies, 2 runs (10 atoms, 64 k-points, bands at 8 k-points, spin-polarised): 12 to 15 min each on 32 vCPUs (Intel Xeon).", "PBEsol+U single point, 6 runs (10 atoms, 3×3×3 k-mesh, spin-polarised): 25 to 52 s each on 4 vCPUs (Intel Xeon), summing to 4.0 min.", "PBEsol+U search for the lowest filling of the orbitals (10 atoms, 3×3×3 k-mesh, spin-polarised, light settings): 1.7 min on 4 vCPUs (Intel Xeon).", "Together these used 15 vCPU-hours."]}}